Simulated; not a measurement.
{"formula": "La4Ga2Ge5", "space_group": "P2/m", "property": "plasma frequency and Fermi velocity", "method": {"name": "r²SCAN", "program": "The DFT code and BoltzTraP2 26.3.1", "known_error": "In our tests on 28 metals, its plasma frequencies missed the measured ones by 13% in the median and were mostly too high, most of all in the magnets Fe and FeSn, at 1.7 and 2.6 times the measured."}, "notes": ["BoltzTraP2 interpolated the bands from 1512 irreducible k-points. The sums over the Fermi surface are at 300 K, without spin–orbit coupling. The plasma frequency is Drude's, unscreened. All electrons are taken to have one mean free path λ, which isn't calculated. Correlations that make electrons heavier are left out."], "structure": {"cell": {"a": 7.225, "b": 4.499, "c": 8.29, "beta": 91.55}, "sites": [["La", "2m", 0.2436, 0, 0.3717], ["La", "2m", 0.2645, 0, 0.8694], ["Ga", "2n", 0.4131, 0.5, 0.6246], ["Ge", "1b", 0, 0.5, 0], ["Ge", "2n", 0.0666, 0.5, 0.646], ["Ge", "2n", 0.3925, 0.5, 0.1195]], "relaxed_in": "r²SCAN", "starting_structure": "a guess, made by putting other elements into a known structure and scaling its cell"}, "values": {"plasma_frequency_eV": 2.9, "rms_fermi_velocity_1e5_m_per_s": 4.88, "resistivity_times_mean_free_path_1e-16_ohm_m2": 30.8, "lowest_plasma_frequency_eV": 2.28, "highest_plasma_frequency_eV": 3.81, "resistivity_times_mean_free_path_along_best_axis_1e-16_ohm_m2": 20.5, "resistivity_times_mean_free_path_along_worst_axis_1e-16_ohm_m2": 44.2}, "ground_state": {"method": "r²SCAN", "program": "dft", "energy_above_hull_meV_per_atom": 35, "magnetic_order": "none"}, "notes_on_the_results": {"notes": ["The plasma frequency is 3.81 eV at 3° from the normal to the ab plane, 2.37 along b and 2.28 at 3° from a, with a root mean square of 2.90. On their own k-mesh, these sums have 0.33 states per eV and atom at the Fermi level.", "The resistivity times λ is 20.5 × 10⁻¹⁶ Ω m² at 4° from the normal to the ab plane, 38.5 along b and 44.2 at 4° from a, with a harmonic mean of 30.8."]}, "run_times": {"this_property": ["r²SCAN single point with band energies, 7 runs (11 atoms, 168 k-points): from 18 s (bands at 84 k-points) to 75 s (bands at 1,512 k-points) on 16 vCPUs, summing to 3.6 min.", "BoltzTraP2, band interpolation and Boltzmann transport, 4 runs (11 atoms): from 4 s (5 bands, 84 irreducible k-points) to 13 s (6 bands, 1,512 irreducible k-points) on 4 vCPUs (AMD EPYC), summing to 27 s.", "Together these used 60 vCPU-minutes."]}}